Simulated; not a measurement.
{"series": "Adsorption of oxidants on a free monolayer of MoS₂", "what_changes": "the oxidant", "about": "These values are gathered from the members' own records, and the series may have further members that aren't given here. A pair of members is compared in the methods that have both. The methods disagree on it if two put it in opposite orders, each by more than any stated margin, and it's otherwise too close to tell if one is within that margin. Signs are counted likewise. A percentage is null where the mean size is within the margin. Agreement between methods doesn't show that they're right.", "quantities": [{"quantity": "adsorption energy, in eV", "methods_and_checks": ["Plane-wave PAW DFT, with one adsorbate in a periodic slab's cell. A learned potential proposed the poses, r²SCAN+rVV10 relaxed the best, and the other functionals took its lowest structure, which they relaxed again on metals and left as it was elsewhere, so another form may be lower in them. Each value is for the lowest structure found in which the adsorbate stays whole, counted from the clean slab and the free adsorbate, and is negative for binding. A member that reacted in every start, or in effect in its lowest structure, is missing. Reactions weren't searched for and no barrier was calculated, so a member with no remark on a lower product may be only metastable too. Members can also differ in their cell, as each one's coverage shows, and unlike surfaces in their slab's thickness and in how fully they're ended."], "members": [{"member": "H2O", "note": "0.7 per nm²; no bond to the surface; its class is unchecked against measurements", "r²SCAN+rVV10": -0.14, "rev-vdW-DF2": -0.13, "RPBE-D3": -0.14, "HSE06-D3": -0.16, "ωB97M-V": -0.14}, {"member": "H2O2", "note": "0.7 per nm²; hydrogen-bonded; its class is unchecked against measurements", "r²SCAN+rVV10": -0.23, "rev-vdW-DF2": -0.2, "RPBE-D3": -0.2, "HSE06-D3": -0.23, "ωB97M-V": -0.22}, {"member": "O2", "note": "0.7 per nm²; no bond to the surface; its class is unchecked against measurements", "r²SCAN+rVV10": -0.11, "rev-vdW-DF2": -0.09, "RPBE-D3": -0.09, "HSE06-D3": -0.11, "ωB97M-V": -0.11}, {"member": "O3", "note": "0.7 per nm²; no bond to the surface; the search also met a lower product of a reaction, at -2.50 eV in r²SCAN+rVV10; its class is unchecked against measurements", "r²SCAN+rVV10": -0.27, "rev-vdW-DF2": -0.25, "RPBE-D3": -0.19, "HSE06-D3": -0.18, "ωB97M-V": -0.18}, {"member": "N2O", "note": "0.7 per nm²; no bond to the surface; its class is unchecked against measurements", "r²SCAN+rVV10": -0.18, "rev-vdW-DF2": -0.16, "RPBE-D3": -0.17, "HSE06-D3": -0.22, "ωB97M-V": -0.2}, {"member": "CO2", "note": "0.7 per nm²; no bond to the surface; its class is unchecked against measurements", "r²SCAN+rVV10": -0.18, "rev-vdW-DF2": -0.15, "RPBE-D3": -0.18, "HSE06-D3": -0.22, "ωB97M-V": -0.2}], "agreement": {"margin": 0.05, "all methods": {"on_each_member's_sign": {"agree": 6, "disagree": 0}, "on_each_pair's_order": {"agree": 5, "disagree": 0, "too_close_to_tell": 10}}, "rev-vdW-DF2 against r²SCAN+rVV10": {"on_each_member's_sign": {"agree": 6, "disagree": 0}, "on_each_pair's_order": {"agree": 8, "disagree": 0, "too_close_to_tell": 7}, "mean_difference": 0.0217, "mean_absolute_difference_as_percent_of_the_mean_size": 11.7, "mean_absolute_difference_in_changes_between_members_as_percent_of_their_mean_size": 12.1}, "RPBE-D3 against r²SCAN+rVV10": {"on_each_member's_sign": {"agree": 6, "disagree": 0}, "on_each_pair's_order": {"agree": 5, "disagree": 0, "too_close_to_tell": 10}, "mean_difference": 0.0233, "mean_absolute_difference_as_percent_of_the_mean_size": 12.6, "mean_absolute_difference_in_changes_between_members_as_percent_of_their_mean_size": 46.7}, "HSE06-D3 against r²SCAN+rVV10": {"on_each_member's_sign": {"agree": 6, "disagree": 0}, "on_each_pair's_order": {"agree": 5, "disagree": 0, "too_close_to_tell": 10}, "mean_difference": -0.00167, "mean_absolute_difference_as_percent_of_the_mean_size": 17.1, "mean_absolute_difference_in_changes_between_members_as_percent_of_their_mean_size": 73.8}, "ωB97M-V against r²SCAN+rVV10": {"on_each_member's_sign": {"agree": 6, "disagree": 0}, "on_each_pair's_order": {"agree": 5, "disagree": 0, "too_close_to_tell": 10}, "mean_difference": 0.01, "mean_absolute_difference_as_percent_of_the_mean_size": 12.6, "mean_absolute_difference_in_changes_between_members_as_percent_of_their_mean_size": 59.8}}}]}